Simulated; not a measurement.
{"material": "Fm-3m CaF₂(111) on C2/m In₂Si₂O₇(110)", "family": "junctions of semiconductors and insulators", "design": {"substrate": "In2Si2O7", "film": "CaF2", "fit": 1}, "method": "One abrupt interface between two stoichiometric slabs in vacuum, at 0 K, with the film strained to the substrate. Indices are on the axes of each space group's standard setting. Each crystal was relaxed beforehand in r²SCAN+rVV10 in VASP. The learned potential PET-MAD ranked its faces and endings, and with D3 chose the arrangement, and but for magnetic metals and some other magnets set the film's thinning and inner displacements and each slab's far face, which DFT holds as they are. r²SCAN+rVV10 in our DFT code (PAW, 480 eV, dipole correction) relaxed up to 6 Å on each side of the interface, and the same atoms of each slab alone, for up to three pairs of endings. The values are those of the pair with the highest work of separation less the cost of its two cuts, which is the potential's less what the bare slabs gain in DFT. Band edges are those of the unstrained bulk crystals in HSE06, plus any spin–orbit shift from r²SCAN in VASP, lined up by the atoms' potentials in each slab's middle, and followed to the interface along any field there.", "check_against_measurements": {"summary": "The valence offsets were compared with published measurements on 103 pairs, whatever face was measured, and the conduction offsets on 40, many of them derived from measured gaps. They were 0.91 and 0.93 eV off (root mean square). Half of the valence offsets were within 0.38 eV, but 19 missed by over 1 eV, and the worst by 3.9 eV. Sorted afterwards, those with a face that is said to be made neutral by a partly filled plane, or with a warning of a field, did no better than predicting no change, and those with a gap of over 6 eV were about 1.2 eV off. The work and the dipole are unchecked. About a fifth of the library was added after this comparison: most of its magnets, ordered alloys and semimetals, every crystal of over 24 atoms, and those with Pr, Nd or a noble gas.", "properties": {"valence offset": {"bar": "missed, with a mean error in a change of 0.92 eV, against a bar of 0.35 and 1.76 for predicting no change", "least_change_taken_as_resolved": "0.95 eV"}, "conduction offset": {"bar": "missed, with a mean error in a change of 0.70 eV, against a bar of 0.35 and 1.42 for predicting no change", "least_change_taken_as_resolved": "0.95 eV"}}}, "known_limit": "Our DFT code often warns that a k-mesh, which is shifted off Γ, lacks the crystal's symmetry. For 107 bulk crystals with that warning, the HSE06 gaps were within 0.1 eV of VASP's. Its effect on the slabs is untested.", "warnings": ["Nothing tests how far the two crystals would react in time, or whether this interface could be grown. Other faces, endings or oxygen contents can give very different values."], "caution": "Some of these results are doubtful; see the notes after them.", "substrate": {"formula": "In2Si2O7", "space_group": "C2/m", "lattice_lengths_A": [6.643, 8.621, 4.704], "face": "(110)", "cells_in_the_ending": 1, "outer_planes_before_relaxing": "O₂, In at 0.4 Å, Si at 0.9 Å, O at 1.6 Å", "on_the_relaxed_bare_face": "each element's outermost atom lies at a depth of 0.0 Å for O, 0.7 Å for In and 0.9 Å for Si", "hse06_gap_eV": 4.78, "r2scan_rvv10_gap_without_spin_orbit_coupling_eV": 3.6, "spin_orbit_coupling_included": true, "bare_ionisation_energy_eV": 8.74, "bare_electron_affinity_eV": 3.97}, "film": {"formula": "CaF2", "space_group": "Fm-3m", "lattice_lengths_A": [5.427, 5.427, 5.427], "face": "(111)", "cells_in_the_ending": 1, "outer_planes_before_relaxing": "F, Ca at 0.8 Å, F at 1.6 Å", "on_the_relaxed_bare_face": "each element's outermost atom lies at a depth of 0.0 Å for F and 0.8 Å for Ca", "note": "The lattice lengths are the unstrained crystal's, and the bare levels the strained film's.", "hse06_gap_eV": 9.49, "r2scan_rvv10_gap_without_spin_orbit_coupling_eV": 7.94, "spin_orbit_coupling_included": false, "bare_ionisation_energy_eV": 9.73, "bare_electron_affinity_eV": 0.24}, "fit": "6 cells of CaF₂(111) on 3 of In₂Si₂O₇(110), with [10-1] along [1-1-2], in 76.1 Å² and 240 atoms; the film is strained by +2.0% and −2.5% in the plane and +0.4% along its normal", "values": {"valence_offset_eV": -1.75, "conduction_offset_eV": 2.96, "work_of_separation_J_per_m2": 1.04, "shortest_distance_across_A": 2.15, "interface_dipole_eV": -0.76, "alignment": "straddling (type I), with the lower conduction edge in In₂Si₂O₇ and the higher valence edge in In₂Si₂O₇"}, "standard_errors": {}, "definitions": {"valence_offset_eV": "The film's valence edge less the substrate's.", "conduction_offset_eV": "The film's conduction edge less the substrate's.", "work_of_separation_J_per_m2": "The energy to part the interface into two relaxed slabs, with the film still strained.", "shortest_distance_across_A": "The shortest distance between an atom of the substrate and one of the film.", "interface_dipole_eV": "How far joining raises the film's levels against the substrate's, from where a common vacuum level puts them."}, "search": ["the learned potential PET-MAD, with D3's dispersion, relaxed 32 placings, and has a work of separation of 1.03 J/m² for this one", "In₂Si₂O₇ ends, before relaxing and in one cell of its face, in O₂, In at 0.4 Å, Si at 0.9 Å, O at 1.6 Å", "CaF₂ ends, before relaxing and in one cell of its face, in F, Ca at 0.8 Å, F at 1.6 Å"], "other_endings": [], "bonding": "shortest distance across 2.15 Å (F–In, the film's atom first); contacts within 1.17 times their covalent radii and 0.7 Å of both atoms' shortest: F–In 5.3 per nm² at 2.15–2.27 Å, Ca–O 6.6 per nm² at 2.33–2.62 Å", "structure": {"cell_A": [[-5.438, 5.392, 0.0], [-8.674, -5.392, 0.0], [0.0, 0.0, 51.84]], "symbols": "O O In Si O O O Si In O O O O In Si O O O Si In O O O O In Si O O O Si In O O O O In Si O O O Si In O O O O In Si O O O Si In O O O O In Si O O O Si In O O O O In Si O O O Si In O O O O In Si O O O Si In O O O O In Si O O O Si In O O O O In Si O O O Si In O O O O In Si O O O Si In O O O O In Si O O O Si In O O F Ca F F Ca F F Ca F F Ca F F Ca F F Ca F F Ca F F Ca F F Ca F F Ca F F Ca F F Ca F F Ca F F Ca F F Ca F F Ca F F Ca F F Ca F F Ca F F Ca F F Ca F F Ca F F Ca F F Ca F F Ca F F Ca F F Ca F F Ca F F Ca F F Ca F F Ca F F Ca F F Ca F F Ca F F Ca F F Ca F", "substrate_atoms": 132, "positions_from_the_learned_potential_A": [[-6.76, 0.38, 6.8], [-9.83, 2.64, 6.58], [-3.0, -1.39, 7.26], [-6.02, 1.64, 7.51], [-7.12, 2.64, 8.27], [-5.06, 1.06, 8.7], [-3.66, -1.13, 9.22], [-9.24, 0.08, 9.88], [-7.64, 2.99, 10.33], [-1.1, -0.57, 10.66], [-8.34, 1.05, 10.84], [-6.22, 2.23, 11.89], [-3.37, -1.48, 11.89], [-6.91, 0.28, 12.32], [-5.3, 3.25, 12.77], [-6.22, 4.39, 13.5], [-9.26, 2.39, 13.91], [-7.59, 0.4, 14.32], [-8.51, 1.54, 15.06], [-1.47, -0.88, 15.51], [-5.0, 0.87, 15.93], [-7.59, 2.55, 15.94], [-5.49, 3.73, 17.07], [-7.34, 0.02, 17.07], [-6.17, 1.77, 17.5], [-3.83, -0.64, 17.95], [-9.46, 0.49, 18.68], [-3.09, -1.5, 19.09], [-6.86, 1.9, 19.5], [-7.78, 3.03, 20.24], [-5.44, 0.62, 20.69], [-8.97, 2.37, 21.11], [-6.86, 4.05, 21.12], [-4.0, -0.15, 22.19], [-6.56, 1.47, 22.33], [-5.43, 3.27, 22.7], [-7.84, 0.83, 23.11], [-8.72, 2.01, 23.82], [-7.32, -0.2, 24.23], [-6.02, 3.52, 24.72], [-1.57, -0.8, 25.48], [-9.43, 2.35, 25.78], [-2.64, -1.58, 26.45], [-5.72, 0.5, 26.22], [-2.06, 0.38, 6.8], [-5.12, 2.64, 6.58], [-12.41, -1.39, 7.26], [-9.99, -3.75, 7.51], [-11.09, -2.75, 8.27], [-9.03, -4.34, 8.7], [-4.39, 4.26, 9.22], [-4.53, 0.08, 9.88], [-11.61, -2.4, 10.33], [-10.51, -0.57, 10.66], [-3.64, 1.05, 10.84], [-10.19, -3.16, 11.89], [-4.11, 3.91, 11.89], [-2.2, 0.28, 12.32], [-9.27, -2.14, 12.77], [-10.19, -1.01, 13.5], [-4.55, 2.39, 13.91], [-2.89, 0.4, 14.32], [-3.81, 1.54, 15.06], [-10.88, -0.88, 15.51], [-8.97, -4.52, 15.93], [-2.89, 2.55, 15.94], [-9.46, -1.66, 17.07], [-2.64, 0.02, 17.07], [-10.14, -3.62, 17.5], [-13.24, -0.64, 17.95], [-4.75, 0.49, 18.68], [-12.49, -1.5, 19.09], [-2.15, 1.9, 19.5], [-3.08, 3.03, 20.24], [-0.73, 0.62, 20.69], [-4.27, 2.37, 21.11], [-10.83, -1.34, 21.12], [-13.41, -0.17, 22.19], [-1.85, 1.49, 22.32], [-9.38, -2.08, 22.64], [-3.09, 0.83, 23.14], [-3.98, 2.0, 23.84], [-2.47, -0.11, 24.3], [-9.83, -1.66, 24.64], [-10.95, -0.76, 25.46], [-4.62, 2.26, 25.86], [-11.64, -1.9, 26.38], [-0.74, 0.38, 26.24], [-11.47, 0.38, 6.8], [-9.09, -2.76, 6.58], [-7.7, -1.39, 7.26], [-10.72, 1.64, 7.51], [-6.39, -2.75, 8.27], [-9.76, 1.06, 8.7], [-8.36, -1.13, 9.22], [-13.94, 0.08, 9.88], [-6.91, -2.4, 10.33], [-5.8, -0.57, 10.66], [-7.61, -4.34, 10.84], [-5.49, -3.16, 11.89], [-8.08, -1.48, 11.89], [-11.61, 0.28, 12.32], [-4.57, -2.14, 12.77], [-5.49, -1.01, 13.5], [-8.52, -3.0, 13.91], [-12.3, 0.4, 14.32], [-7.78, -3.86, 15.06], [-6.17, -0.88, 15.51], [-9.71, 0.87, 15.93], [-6.86, -2.84, 15.94], [-4.75, -1.66, 17.07], [-12.05, 0.02, 17.07], [-10.88, 1.77, 17.5], [-8.54, -0.64, 17.95], [-8.72, -4.9, 18.68], [-7.79, -1.5, 19.09], [-6.12, -3.49, 19.5], [-7.05, -2.36, 20.24], [-10.14, 0.62, 20.69], [-8.24, -3.02, 21.11], [-6.12, -1.34, 21.12], [-8.71, -0.13, 22.12], [-11.25, 1.44, 22.36], [-4.7, -2.09, 22.66], [-12.52, 0.79, 23.16], [-7.97, -3.4, 23.81], [-12.0, -0.18, 24.36], [-5.24, -1.71, 24.68], [-6.37, -0.75, 25.43], [-8.72, -3.11, 25.74], [-7.25, -1.75, 26.36], [-10.27, 0.49, 26.25], [-7.39, -1.62, 45.26], [-7.93, 0.48, 44.45], [-5.77, -0.11, 43.65], [-7.9, 0.45, 42.11], [-5.73, -0.14, 41.32], [-7.36, -1.63, 40.52], [-5.7, -0.18, 38.96], [-7.34, -1.66, 38.16], [-7.9, 0.45, 37.37], [-7.33, -1.67, 35.81], [-7.89, 0.43, 35.02], [-5.72, -0.15, 34.22], [-7.89, 0.42, 32.69], [-5.68, -0.21, 31.9], [-7.32, -1.61, 31.11], [-5.61, -0.32, 29.42], [-7.38, -1.59, 28.7], [-7.97, 0.53, 28.05], [-3.59, -0.72, 45.26], [-4.13, 1.38, 44.45], [-1.97, 0.79, 43.65], [-4.1, 1.35, 42.11], [-1.93, 0.76, 41.32], [-3.57, -0.73, 40.52], [-1.91, 0.72, 38.96], [-3.54, -0.76, 38.16], [-4.1, 1.34, 37.37], [-3.53, -0.77, 35.81], [-4.09, 1.33, 35.02], [-1.93, 0.75, 34.22], [-4.06, 1.3, 32.67], [-1.89, 0.69, 31.85], [-3.55, -0.74, 31.05], [-1.85, 0.53, 29.36], [-3.55, -0.79, 28.59], [-3.91, 1.35, 27.8], [-8.47, -5.21, 45.26], [-9.01, -3.11, 44.45], [-6.85, -3.71, 43.65], [-8.98, -3.14, 42.11], [-6.81, -3.74, 41.32], [-8.44, -5.22, 40.52], [-6.78, -3.77, 38.96], [-13.86, 0.13, 38.16], [-8.98, -3.15, 37.37], [-13.85, 0.12, 35.81], [-8.97, -3.16, 35.02], [-6.8, -3.75, 34.22], [-8.94, -3.2, 32.65], [-6.79, -3.75, 31.83], [-13.84, 0.14, 30.99], [-6.78, -3.59, 29.47], [-13.86, 0.02, 28.64], [-9.01, -3.08, 27.87], [-10.11, 1.08, 45.26], [-5.21, -2.22, 44.45], [-8.49, 2.59, 43.65], [-5.18, -2.25, 42.11], [-8.45, 2.55, 41.32], [-10.08, 1.07, 40.52], [-8.42, 2.52, 38.96], [-10.06, 1.03, 38.16], [-5.18, -2.25, 37.37], [-10.05, 1.02, 35.81], [-5.17, -2.26, 35.02], [-8.44, 2.54, 34.22], [-5.13, -2.3, 32.66], [-8.41, 2.53, 31.86], [-10.03, 1.06, 31.05], [-8.25, 2.66, 29.48], [-10.07, 0.94, 28.78], [-4.88, -2.46, 27.67], [-6.31, 1.98, 45.26], [-6.85, 4.08, 44.45], [-4.69, 3.48, 43.65], [-6.82, 4.04, 42.11], [-4.65, 3.45, 41.32], [-6.29, 1.96, 40.52], [-4.63, 3.42, 38.96], [-6.26, 1.93, 38.16], [-6.82, 4.04, 37.37], [-6.25, 1.92, 35.81], [-6.81, 4.03, 35.02], [-4.65, 3.44, 34.22], [-6.77, 4.0, 32.64], [-4.62, 3.4, 31.88], [-6.29, 1.82, 31.09], [-4.68, 3.24, 29.65], [-6.24, 1.76, 28.77], [-5.65, 3.39, 27.37], [-11.19, -2.51, 45.26], [-11.73, -0.42, 44.45], [-9.57, -1.01, 43.65], [-11.7, -0.45, 42.11], [-9.53, -1.04, 41.32], [-11.16, -2.53, 40.52], [-9.5, -1.07, 38.96], [-11.14, -2.56, 38.16], [-11.69, -0.45, 37.37], [-11.13, -2.57, 35.81], [-11.68, -0.46, 35.02], [-9.52, -1.05, 34.22], [-11.66, -0.48, 32.63], [-9.49, -1.08, 31.89], [-11.11, -2.63, 31.06], [-9.44, -1.15, 29.57], [-11.17, -2.55, 28.75], [-11.74, -0.44, 28.53]], "relaxed_positions_A": [[-6.76, 0.38, 6.8], [-9.83, 2.64, 6.58], [-3.0, -1.39, 7.26], [-6.02, 1.64, 7.51], [-7.12, 2.64, 8.27], [-5.06, 1.06, 8.7], [-3.66, -1.13, 9.22], [-9.24, 0.08, 9.88], [-7.64, 2.99, 10.33], [-1.1, -0.57, 10.66], [-8.34, 1.05, 10.84], [-6.22, 2.23, 11.89], [-3.37, -1.48, 11.89], [-6.91, 0.28, 12.32], [-5.3, 3.25, 12.77], [-6.22, 4.39, 13.5], [-9.26, 2.39, 13.91], [-7.59, 0.4, 14.32], [-8.51, 1.54, 15.06], [-1.47, -0.88, 15.51], [-5.0, 0.87, 15.93], [-7.59, 2.55, 15.94], [-5.49, 3.73, 17.07], [-7.34, 0.02, 17.07], [-6.17, 1.77, 17.5], [-3.83, -0.64, 17.95], [-9.46, 0.49, 18.68], [-3.09, -1.5, 19.09], [-6.86, 1.9, 19.5], [-7.78, 3.03, 20.24], [-5.44, 0.62, 20.69], [-8.97, 2.37, 21.11], [-6.86, 4.05, 21.12], [-4.0, -0.15, 22.19], [-6.56, 1.48, 22.33], [-5.42, 3.28, 22.69], [-7.83, 0.83, 23.11], [-8.71, 2.01, 23.82], [-7.31, -0.21, 24.22], [-6.01, 3.53, 24.71], [-1.57, -0.8, 25.47], [-9.42, 2.34, 25.78], [-2.63, -1.59, 26.45], [-5.71, 0.49, 26.21], [-2.06, 0.38, 6.8], [-5.12, 2.64, 6.58], [-12.41, -1.39, 7.26], [-9.99, -3.75, 7.51], [-11.09, -2.75, 8.27], [-9.03, -4.34, 8.7], [-4.39, 4.26, 9.22], [-4.53, 0.08, 9.88], [-11.61, -2.4, 10.33], [-10.51, -0.57, 10.66], [-3.64, 1.05, 10.84], [-10.19, -3.16, 11.89], [-4.11, 3.91, 11.89], [-2.2, 0.28, 12.32], [-9.27, -2.14, 12.77], [-10.19, -1.01, 13.5], [-4.55, 2.39, 13.91], [-2.89, 0.4, 14.32], [-3.81, 1.54, 15.06], [-10.88, -0.88, 15.51], [-8.97, -4.52, 15.93], [-2.89, 2.55, 15.94], [-9.46, -1.66, 17.07], [-2.64, 0.02, 17.07], [-10.14, -3.62, 17.5], [-13.24, -0.64, 17.95], [-4.75, 0.49, 18.68], [-12.49, -1.5, 19.09], [-2.15, 1.9, 19.5], [-3.08, 3.03, 20.24], [-0.73, 0.62, 20.69], [-4.27, 2.37, 21.11], [-10.83, -1.34, 21.12], [-13.41, -0.17, 22.19], [-1.85, 1.49, 22.32], [-9.37, -2.08, 22.63], [-3.09, 0.83, 23.14], [-3.97, 2.01, 23.84], [-2.48, -0.13, 24.3], [-9.83, -1.65, 24.63], [-10.95, -0.76, 25.45], [-4.61, 2.25, 25.85], [-11.63, -1.91, 26.38], [-0.76, 0.39, 26.24], [-11.47, 0.38, 6.8], [-9.09, -2.76, 6.58], [-7.7, -1.39, 7.26], [-10.72, 1.64, 7.51], [-6.39, -2.75, 8.27], [-9.76, 1.06, 8.7], [-8.36, -1.13, 9.22], [-13.94, 0.08, 9.88], [-6.91, -2.4, 10.33], [-5.8, -0.57, 10.66], [-7.61, -4.34, 10.84], [-5.49, -3.16, 11.89], [-8.08, -1.48, 11.89], [-11.61, 0.28, 12.32], [-4.57, -2.14, 12.77], [-5.49, -1.01, 13.5], [-8.52, -3.0, 13.91], [-12.3, 0.4, 14.32], [-7.78, -3.86, 15.06], [-6.17, -0.88, 15.51], [-9.71, 0.87, 15.93], [-6.86, -2.84, 15.94], [-4.75, -1.66, 17.07], [-12.05, 0.02, 17.07], [-10.88, 1.77, 17.5], [-8.54, -0.64, 17.95], [-8.72, -4.9, 18.68], [-7.79, -1.5, 19.09], [-6.12, -3.49, 19.5], [-7.05, -2.36, 20.24], [-10.14, 0.62, 20.69], [-8.24, -3.02, 21.11], [-6.12, -1.34, 21.12], [-8.7, -0.13, 22.11], [-11.25, 1.45, 22.37], [-4.7, -2.1, 22.66], [-12.52, 0.8, 23.16], [-7.97, -3.4, 23.81], [-12.01, -0.17, 24.37], [-5.24, -1.73, 24.68], [-6.37, -0.75, 25.42], [-8.73, -3.1, 25.74], [-7.26, -1.75, 26.36], [-10.27, 0.49, 26.26], [-7.39, -1.61, 45.23], [-7.93, 0.48, 44.41], [-5.77, -0.11, 43.61], [-7.9, 0.45, 42.07], [-5.73, -0.14, 41.28], [-7.37, -1.63, 40.48], [-5.71, -0.17, 38.92], [-7.34, -1.66, 38.13], [-7.9, 0.45, 37.33], [-7.33, -1.67, 35.77], [-7.89, 0.44, 34.98], [-5.73, -0.15, 34.19], [-7.89, 0.42, 32.66], [-5.68, -0.2, 31.87], [-7.32, -1.61, 31.09], [-5.61, -0.3, 29.41], [-7.37, -1.58, 28.68], [-7.97, 0.54, 28.05], [-3.6, -0.72, 45.23], [-4.13, 1.38, 44.41], [-1.97, 0.79, 43.61], [-4.1, 1.35, 42.07], [-1.93, 0.76, 41.28], [-3.57, -0.73, 40.48], [-1.91, 0.73, 38.92], [-3.54, -0.76, 38.13], [-4.1, 1.35, 37.33], [-3.53, -0.77, 35.77], [-4.09, 1.34, 34.98], [-1.93, 0.75, 34.19], [-4.06, 1.31, 32.64], [-1.89, 0.7, 31.82], [-3.55, -0.73, 31.04], [-1.85, 0.54, 29.36], [-3.55, -0.78, 28.58], [-3.91, 1.35, 27.81], [-8.47, -5.21, 45.23], [-9.01, -3.11, 44.41], [-6.85, -3.7, 43.61], [-8.98, -3.14, 42.07], [-6.81, -3.73, 41.28], [-8.44, -5.22, 40.48], [-6.78, -3.77, 38.92], [-13.86, 0.14, 38.13], [-8.98, -3.15, 37.33], [-13.85, 0.13, 35.77], [-8.97, -3.16, 34.98], [-6.8, -3.75, 34.19], [-8.94, -3.2, 32.62], [-6.79, -3.75, 31.8], [-13.84, 0.14, 30.98], [-6.78, -3.59, 29.46], [-13.85, 0.02, 28.63], [-9.0, -3.08, 27.88], [-10.11, 1.08, 45.23], [-5.21, -2.21, 44.41], [-8.49, 2.59, 43.61], [-5.18, -2.24, 42.07], [-8.45, 2.56, 41.28], [-10.08, 1.07, 40.48], [-8.43, 2.52, 38.92], [-10.06, 1.04, 38.13], [-5.18, -2.25, 37.33], [-10.05, 1.02, 35.77], [-5.17, -2.26, 34.98], [-8.45, 2.55, 34.19], [-5.14, -2.3, 32.63], [-8.41, 2.53, 31.84], [-10.03, 1.06, 31.03], [-8.24, 2.69, 29.48], [-10.08, 0.94, 28.77], [-4.87, -2.46, 27.67], [-6.32, 1.98, 45.23], [-6.85, 4.08, 44.41], [-4.69, 3.49, 43.61], [-6.82, 4.05, 42.07], [-4.65, 3.46, 41.28], [-6.29, 1.97, 40.48], [-4.63, 3.42, 38.92], [-6.26, 1.93, 38.13], [-6.82, 4.04, 37.33], [-6.25, 1.92, 35.77], [-6.81, 4.03, 34.98], [-4.65, 3.44, 34.19], [-6.77, 4.0, 32.61], [-4.62, 3.41, 31.86], [-6.29, 1.82, 31.08], [-4.69, 3.25, 29.63], [-6.24, 1.77, 28.76], [-5.64, 3.4, 27.36], [-11.19, -2.51, 45.23], [-11.73, -0.42, 44.41], [-9.57, -1.01, 43.61], [-11.7, -0.45, 42.07], [-9.53, -1.04, 41.28], [-11.16, -2.53, 40.48], [-9.5, -1.07, 38.92], [-11.14, -2.56, 38.13], [-11.7, -0.45, 37.33], [-11.13, -2.57, 35.77], [-11.69, -0.46, 34.98], [-9.52, -1.05, 34.19], [-11.66, -0.48, 32.6], [-9.49, -1.08, 31.86], [-11.11, -2.62, 31.05], [-9.44, -1.15, 29.55], [-11.16, -2.54, 28.74], [-11.74, -0.44, 28.54]], "largest_force_eV_per_A": 0.058}, "notes_on_the_results": {"warnings": ["The joined cell has rearranged, moving an atom of F in CaF₂ by 1.5 Å, and another search could end elsewhere."]}, "run_times": ["structure search with the learned potential PET-MAD and D3 (240 atoms): 1,114 s on 16 vCPUs (AMD EPYC).", "r²SCAN+rVV10 potentials and edges of a bulk crystal in our DFT code, 2 runs (3 to 11 atoms): 7 to 9 s each on 16 vCPUs (AMD EPYC, Intel Xeon).", "HSE06 band edges of a bulk crystal in our DFT code, 2 runs (3 to 11 atoms): 5 to 8 s each on 16 vCPUs (AMD EPYC, Intel Xeon).", "r²SCAN+rVV10 relaxation of a slab in our DFT code, 3 runs (108 to 240 atoms): 88 to 712 s each on 16 vCPUs (Intel Xeon).", "r²SCAN+rVV10 single point of a slab in our DFT code, 3 runs (108 to 240 atoms): 66 to 439 s each on 16 vCPUs (Intel Xeon)."]}